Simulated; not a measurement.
{"series": "Adsorption of compounds of Ru on chlorinated monoclinic HfO₂(-111), with 2.3 terminal Cl and 6.9 bridging Cl per nm², beyond DFT", "what_changes": "the ligands", "about": "These values are gathered from the members' own records, and the series may have further members that aren't given here. A pair of members is compared in the methods that have both. The methods disagree on it if two put it in opposite orders, each by more than any stated margin, and it's otherwise too close to tell if one is within that margin. Signs are counted likewise. A percentage is null where the mean size is within the margin. Agreement between methods doesn't show that they're right.", "quantities": [{"quantity": "adsorption energy, in eV", "methods_and_checks": ["Plane-wave PAW DFT, with one adsorbate in a periodic slab's cell. A learned potential proposed the poses, r²SCAN+rVV10 relaxed the best, and the other functionals took its lowest structure, which they relaxed again on metals and left as it was elsewhere, so another form may be lower in them. Each value is for the lowest structure found in which the adsorbate stays whole, counted from the clean slab and the free adsorbate, and is negative for binding. A member that reacted in every start, or in effect in its lowest structure, is missing. Reactions weren't searched for and no barrier was calculated, so a member with no remark on a lower product may be only metastable too. Members can also differ in their cell, as each one's coverage shows, and unlike surfaces in their slab's thickness and in how fully they're ended. The methods beyond DFT are single points on r²SCAN+rVV10's structures. The RPA takes the whole slab and PBEsol's orbitals, and rSE adds renormalised single excitations. A CCSD(T)-corrected value is RPA+rSE's on the slab, or failing that r²SCAN+rVV10's, plus CCSD(T)'s difference from it on a capped cluster."], "members": [{"member": "RuO4", "note": "0.8 per nm²; no bond to the surface; in r²SCAN+rVV10 its class is unchecked against measurements; in RPA+rSE its class is unchecked against measurements", "RPA+rSE": -0.37, "RPA": -0.31, "r²SCAN+rVV10": -0.38, "rev-vdW-DF2": -0.28, "RPBE-D3": -0.36, "HSE06-D3": -0.47, "ωB97M-V": -0.39}, {"member": "RuCp2", "note": "0.8 per nm²; no bond to the surface; in r²SCAN+rVV10 its class is unchecked against measurements; in RPA+rSE its class is unchecked against measurements", "RPA+rSE": -0.48, "RPA": -0.42, "r²SCAN+rVV10": -0.5, "rev-vdW-DF2": -0.43, "RPBE-D3": -0.44, "HSE06-D3": -0.59, "ωB97M-V": -0.57}], "agreement": {"margin": 0.05, "all methods": {"on_each_member's_sign": {"agree": 2, "disagree": 0}, "on_each_pair's_order": {"agree": 1, "disagree": 0}}, "RPA against RPA+rSE": {"on_each_member's_sign": {"agree": 2, "disagree": 0}, "on_each_pair's_order": {"agree": 1, "disagree": 0}, "mean_difference": 0.06, "mean_absolute_difference_as_percent_of_the_mean_size": 14.1, "mean_absolute_difference_in_changes_between_members_as_percent_of_their_mean_size": 0.0}, "r²SCAN+rVV10 against RPA+rSE": {"on_each_member's_sign": {"agree": 2, "disagree": 0}, "on_each_pair's_order": {"agree": 1, "disagree": 0}, "mean_difference": -0.015, "mean_absolute_difference_as_percent_of_the_mean_size": 3.5, "mean_absolute_difference_in_changes_between_members_as_percent_of_their_mean_size": 9.1}, "rev-vdW-DF2 against RPA+rSE": {"on_each_member's_sign": {"agree": 2, "disagree": 0}, "on_each_pair's_order": {"agree": 1, "disagree": 0}, "mean_difference": 0.07, "mean_absolute_difference_as_percent_of_the_mean_size": 16.5, "mean_absolute_difference_in_changes_between_members_as_percent_of_their_mean_size": 36.4}, "RPBE-D3 against RPA+rSE": {"on_each_member's_sign": {"agree": 2, "disagree": 0}, "on_each_pair's_order": {"agree": 1, "disagree": 0}, "mean_difference": 0.025, "mean_absolute_difference_as_percent_of_the_mean_size": 5.9, "mean_absolute_difference_in_changes_between_members_as_percent_of_their_mean_size": 27.3}, "HSE06-D3 against RPA+rSE": {"on_each_member's_sign": {"agree": 2, "disagree": 0}, "on_each_pair's_order": {"agree": 1, "disagree": 0}, "mean_difference": -0.105, "mean_absolute_difference_as_percent_of_the_mean_size": 24.7, "mean_absolute_difference_in_changes_between_members_as_percent_of_their_mean_size": 9.1}, "ωB97M-V against RPA+rSE": {"on_each_member's_sign": {"agree": 2, "disagree": 0}, "on_each_pair's_order": {"agree": 1, "disagree": 0}, "mean_difference": -0.055, "mean_absolute_difference_as_percent_of_the_mean_size": 12.9, "mean_absolute_difference_in_changes_between_members_as_percent_of_their_mean_size": 63.6}}}]}